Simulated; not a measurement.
{"formula": "Ba2H3At", "space_group": "P-3m1", "property": "orbital make-up of the electronic states", "method": {"name": "r²SCAN, with Löwdin's projections of the states", "program": "our DFT code", "known_error": "In our tests on 61 crystals, our DFT code and VASP agreed within 0.05 eV on a centre and 1 point on a share nine times in ten, but another choice of orbitals often changes a share by 10 to 60% of itself, and typically moves a centre by 0.1 eV, or by 0.3 for an early metal's d and 0.7 for a metal's p."}, "notes": ["Our DFT code projects the states on free atoms' orbitals, made orthogonal by Löwdin's method, and our own script averages over energy, so counts and shares are approximate.", "A shell's centre is the mean energy of the middle 80% of its filled states, over all its element's atoms, and its marks are the means around their 10% and 90% points. Its count includes its share of the bonds, so a formally empty shell has one too.", "Energies are from the valence-band top, and states are counted down to −12 eV, or −17 for Ba 5p and At 6p. A shell may have gaps between its marks, so its centre is a mean and needn't be a level. Weight in a distant band can pull a mark far out, and the centre too.", "The shares of the highest filled and the lowest empty state are means over any states that are degenerate with them. Those within 0.3 eV can differ, since a flatter band nearby can outweigh that state.", "The rest of the states lies in shells that aren't named, such as most elements' outer s, or in no orbital, as between the atoms. Most metals' empty p shells aren't projected on, so their neighbours' counts and shares take in part of that weight.", "The empty d shell of Ba is projected on for the shares, and not for the counts.", "The d shell of Ba is wide enough to take in part of the neighbours' states, so its weight in the filled states can be too high.", "These states are calculated without spin–orbit coupling, which would split At 6p and Ba 5p.", "The remaining notes are on the crystal's structure and ground state.", "Nearly all the compounds of At from which the hull is built are copies of like elements' compounds, so a missing competing phase is likelier than usual.", "Spin–orbit coupling, left out unless a result names it, is strong in At. In our r²SCAN tests it raised four astatides' formation energies by 0.2 eV per At atom, lowered KAtF₄'s by as much, and narrowed the astatides' gaps by up to 0.9 eV.", "The gap in r²SCAN is typically 20 to 30% too narrow, by our tests."], "values": {"filled_shells": {"Ba 5p": {"electrons_per_atom": 6.0, "centre_eV": -12.75, "lower_mark_eV": -13.1, "upper_mark_eV": -12.5}, "H 1s": {"electrons_per_atom": 1.6, "centre_eV": -1.88, "lower_mark_eV": -2.7, "upper_mark_eV": -1.1}, "At 6p": {"electrons_per_atom": 5.7, "centre_eV": -2.63, "lower_mark_eV": -3.4, "upper_mark_eV": -1.9}}, "shares_within_0.3_eV_of_the_valence_band_top_percent": {"H 1s": 88, "Ba 5d": 8, "At 6p": 1, "the rest": 3}, "shares_within_0.3_eV_of_the_conduction_band_bottom_percent": {"Ba 5d": 78, "H 1s": 1, "At 6p": 1, "the rest": 20}, "shares_of_the_highest_filled_state_percent": {"H 1s": 96, "At 6p": 1, "the rest": 4}, "shares_of_the_lowest_empty_state_percent": {"Ba 5d": 80, "the rest": 20}}, "structure": {"cell": {"a": 4.533, "c": 8.275}, "sites": [["Ba", "2d", "1/3", "2/3", 0.1794], ["H", "1a", 0, 0, 0], ["H", "2d", "1/3", "2/3", 0.8592], ["At", "1b", 0, 0, 0.5]], "relaxed_in": "r²SCAN", "starting_structure": "a guess, made by putting other elements into another crystal's structure, with its cell estimated from like compounds, by learned potentials and a fit to DFT's volumes"}, "ground_state": {"method": "r²SCAN", "program": "our DFT code", "energy_above_hull_meV_per_atom": 0, "magnetic_order": "none"}, "notes_on_the_results": {"notes": ["The highest energy at which Ba 5p holds most of the states is −12.44 eV, and the next band begins 8.30 eV above that."]}, "run_times": {"this_property": ["Our DFT code, r²SCAN single point with density of states, 2 runs (6 atoms, 147 k-points, 1,372-point k-mesh for the density of states): 31 s each on 4 vCPUs (Intel Xeon).", "Of these, the runs added for the analysis of the shells (methods run: r²SCAN) used 2.1 vCPU-minutes.", "Of these, the runs added for the analysis of the band edges (methods run: r²SCAN) used 2.1 vCPU-minutes.", "A calculation may also rest on runs that weren't added for it."]}}